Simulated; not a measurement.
{"formula": "Ba6ZnRu2O12", "space_group": "C2/m", "property": "phonon spectrum", "method": {"name": "harmonic phonons by finite displacements in r²SCAN", "program": "The DFT code for the forces and phonopy 4.13 for the interpolation, with our own scripts for the force constants and sums", "known_error": "In our tests of r²SCAN on magnetic insulators, mostly with a U, the highest optical frequency at Γ, without any longitudinal shift, was typically 1% from the measured one and at worst 35% (17 crystals), and the entropy, which lacks the spins' part, up to 22% too low (4)."}, "notes": ["The force constants are from frozen waves at 6 distinct wavevectors, on a superlattice that is at least 11 Å across.", "The LO–TO splitting is from Born charges and ε∞ found by perturbation theory with PBEsol+U, on the crystal as relaxed in PBEsol+U, with a U of 3.5 eV on Ru, so the longitudinal modes and the highest frequency are less sure than the rest.", "The sums over the modes are given whether or not the crystal survives to each temperature, and leave out anharmonicity, thermal expansion and the spins' part.", "An instability between the calculated wavevectors could be missed, as could a weak one to a uniform strain.", "The Debye temperature is that of a Debye spectrum with the same mean frequency, and can lie far from the usual one, which rests on the sound waves.", "The dispersion's lines are in the reciprocal axes of the conventional cell, and run from Γ up to the wave that doubles the primitive cell. A point with * is interpolated, which is least sure for the lowest branches, and can make a real mode imaginary. At ζ = 0 the longitudinal modes have their shift for that direction.", "Wavevectors q are in the reciprocal axes of the conventional cell.", "The remaining notes are on the crystal's structure and ground state.", "r²SCAN can choose the wrong magnetic order, or give one to a crystal that really has none."], "caution": "The crystal's structure or ground state is in some doubt; see the notes after the results.", "values": {"has_imaginary_modes": false, "highest_frequency_cm-1": 699, "optical_frequencies_at_gamma_cm-1": [85, 86, 88, 90, 93, 95, 96, 98, 104, 105, 111, 117, 122, 124, 130, 134, 153, 154, 155, 161, 167, 173, 176, 178, 187, 201, 203, 208, 215, 232, 238, 243, 256, 259, 284, 287, 313, 319, 338, 344, 358, 363, 364, 365, 375, 388, 394, 401, 407, 438, 462, 477, 479, 517, 521, 555, 561, 590, 689, 694], "frequencies_at_zone_boundary_cm-1": {"q = (1, 0, 0)": [49, 52, 53, 58, 87, 88, 89, 91, 92, 101, 102, 103, 106, 109, 109, 119, 122, 129, 137, 145, 155, 158, 162, 172, 176, 187, 187, 188, 198, 202, 209, 211, 224, 242, 262, 268, 282, 289, 295, 308, 325, 340, 343, 349, 354, 362, 364, 379, 391, 412, 413, 422, 439, 466, 474, 503, 505, 518, 567, 589, 652, 679, 699], "q = (0, 0, 1/2)": [49, 49, 76, 77, 78, 84, 87, 91, 94, 96, 103, 105, 106, 110, 111, 129, 129, 132, 133, 136, 152, 154, 162, 171, 174, 178, 185, 194, 201, 210, 210, 212, 226, 234, 250, 251, 256, 286, 296, 314, 318, 337, 345, 357, 364, 366, 366, 374, 385, 393, 407, 421, 435, 474, 481, 517, 555, 558, 563, 570, 590, 689, 694], "q = (1, 0, 1/2)": [60, 63, 64, 66, 81, 85, 87, 90, 97, 99, 105, 109, 109, 111, 115, 121, 124, 127, 137, 144, 148, 157, 159, 165, 172, 186, 187, 187, 198, 205, 206, 207, 217, 243, 259, 265, 283, 286, 291, 312, 325, 339, 340, 344, 354, 362, 365, 386, 387, 405, 408, 409, 434, 477, 497, 504, 512, 536, 567, 589, 644, 678, 698], "q = (1/2, 1/2, 0)": [68, 70, 76, 77, 82, 84, 89, 92, 94, 96, 102, 103, 106, 108, 112, 122, 128, 135, 144, 148, 156, 165, 166, 170, 170, 181, 191, 196, 208, 213, 232, 242, 252, 253, 256, 263, 269, 296, 302, 316, 321, 335, 343, 351, 365, 366, 382, 390, 398, 402, 411, 429, 439, 464, 474, 494, 496, 522, 546, 602, 657, 678, 683], "q = (1/2, 1/2, 1/2)": [75, 76, 76, 82, 84, 85, 89, 92, 93, 94, 99, 100, 108, 118, 120, 125, 128, 133, 144, 151, 154, 161, 162, 168, 170, 175, 187, 193, 196, 205, 232, 246, 255, 255, 256, 262, 266, 300, 302, 315, 318, 338, 342, 347, 365, 366, 390, 395, 397, 397, 401, 411, 445, 481, 485, 491, 505, 521, 552, 601, 655, 678, 683]}, "dispersion_cm-1": {"(ζ, 0, 0)": {"ζ = 0": [0, 0, 0, 85, 86, 88, 90, 93, 95, 96, 98, 104, 105, 111, 117, 122, 124, 130, 141, 153, 153, 160, 167, 172, 173, 177, 187, 190, 201, 203, 208, 215, 232, 238, 256, 259, 279, 284, 297, 313, 319, 338, 344, 358, 363, 364, 375, 384, 389, 394, 407, 422, 448, 462, 479, 486, 517, 521, 555, 590, 635, 690, 694], "ζ = 1/2*": [28, 28, 52, 72, 75, 89, 91, 92, 95, 100, 101, 104, 106, 110, 112, 123, 125, 133, 134, 150, 157, 159, 160, 169, 179, 185, 186, 192, 194, 201, 205, 219, 226, 241, 258, 264, 283, 283, 296, 311, 322, 340, 342, 356, 356, 364, 368, 380, 390, 404, 415, 419, 444, 464, 476, 496, 509, 520, 562, 590, 642, 685, 697], "ζ = 1": [49, 52, 53, 58, 87, 88, 89, 91, 92, 101, 102, 103, 106, 109, 109, 119, 122, 129, 137, 145, 155, 158, 162, 172, 176, 187, 187, 188, 198, 202, 209, 211, 224, 242, 262, 268, 282, 289, 295, 308, 325, 340, 343, 349, 354, 362, 364, 379, 391, 412, 413, 422, 439, 466, 474, 503, 505, 518, 567, 589, 652, 679, 699]}, "(0, ζ, 0)": {"ζ = 0": [0, 0, 0, 85, 88, 90, 90, 93, 95, 96, 98, 104, 107, 111, 117, 122, 124, 134, 134, 153, 155, 161, 165, 173, 173, 176, 177, 187, 203, 204, 208, 232, 238, 243, 256, 259, 263, 287, 288, 313, 319, 338, 344, 363, 364, 365, 375, 388, 394, 401, 407, 410, 438, 462, 477, 479, 521, 555, 561, 571, 635, 689, 694], "ζ = 1/2*": [65, 72, 72, 79, 83, 87, 90, 91, 93, 94, 98, 104, 106, 110, 114, 126, 128, 136, 138, 147, 159, 165, 166, 168, 170, 182, 191, 196, 208, 212, 232, 240, 253, 254, 258, 263, 269, 296, 301, 318, 319, 336, 342, 351, 365, 367, 383, 390, 397, 402, 410, 433, 439, 461, 475, 494, 496, 517, 551, 601, 657, 676, 685], "ζ = 1": [49, 52, 53, 58, 87, 88, 89, 91, 92, 101, 102, 103, 106, 109, 109, 119, 122, 129, 137, 145, 155, 158, 162, 172, 176, 187, 187, 188, 198, 202, 209, 211, 224, 242, 262, 268, 282, 289, 295, 308, 325, 340, 343, 349, 354, 362, 364, 379, 391, 412, 413, 422, 439, 466, 474, 503, 505, 518, 567, 589, 652, 679, 699]}, "(0, 0, ζ)": {"ζ = 0": [0, 0, 0, 85, 86, 88, 91, 93, 95, 96, 98, 104, 105, 111, 117, 122, 124, 130, 134, 153, 153, 156, 167, 170, 173, 177, 187, 195, 201, 203, 212, 215, 232, 238, 243, 256, 259, 284, 287, 313, 319, 338, 344, 358, 363, 364, 365, 379, 390, 394, 407, 421, 446, 474, 479, 517, 521, 555, 561, 590, 592, 689, 694], "ζ = 1/4*": [31, 31, 64, 78, 84, 86, 88, 91, 94, 95, 99, 101, 104, 110, 117, 119, 130, 132, 135, 146, 153, 157, 165, 167, 173, 186, 187, 191, 201, 206, 210, 213, 229, 236, 246, 255, 257, 285, 292, 313, 318, 338, 344, 357, 363, 364, 367, 374, 384, 402, 413, 414, 441, 467, 485, 517, 537, 555, 561, 585, 590, 689, 694], "ζ = 1/2": [49, 49, 76, 77, 78, 84, 87, 91, 94, 96, 103, 105, 106, 110, 111, 129, 129, 132, 133, 136, 152, 154, 162, 171, 174, 178, 185, 194, 201, 210, 210, 212, 226, 234, 250, 251, 256, 286, 296, 314, 318, 337, 345, 357, 364, 366, 366, 374, 385, 393, 407, 421, 435, 474, 481, 517, 555, 558, 563, 570, 590, 689, 694]}}, "density_of_states": {"bin_width_cm-1": 40, "percent_of_modes": [0, 6, 18, 10, 12, 6, 7, 5, 6, 8, 5, 3, 4, 3, 2, 1, 2, 2]}, "mean_frequency_cm-1": 269, "mean_frequency_by_element_cm-1": {"Ba": 108, "Zn": 167, "Ru": 258, "O": 361}, "debye_temperature_of_the_mean_frequency_K": 517, "widest_gap_cm-1": 19, "branch_groups": [{"branches": 53, "range_cm-1": [0, 450], "kinetic_energy_percent": {"O": 51, "Ba": 34}}, {"branches": 8, "range_cm-1": [460, 657], "kinetic_energy_percent": {"O": 91}}, {"branches": 2, "range_cm-1": [676, 699], "kinetic_energy_percent": {"O": 96}}], "zero_point_energy_meV_per_atom": 50.1, "vibrational_free_energy_meV_per_atom": {"50 K": 50, "100 K": 47, "200 K": 34, "298 K": 11, "600 K": -97, "1000 K": -298}, "vibrational_entropy_J_per_K_mol_atoms": {"50 K": 2.3, "100 K": 7.8, "200 K": 18.0, "298 K": 25.8, "600 K": 41.7, "1000 K": 54.1}, "isochoric_heat_capacity_J_per_K_mol_atoms": {"50 K": 5.0, "100 K": 11.2, "200 K": 18.1, "298 K": 21.1, "600 K": 23.8, "1000 K": 24.5}, "isochoric_specific_heat_at_298_K_J_per_g_K": 0.345, "mean_on_site_force_constant_N_per_m": {"Ba": 108, "Zn": 131, "Ru": 525, "O": 144}, "rms_displacement_along_one_axis_at_298_K_Å": {"Ba": 0.081, "Zn": 0.084, "Ru": 0.061, "O": 0.091}, "rms_displacement_along_one_axis_at_0_K_Å": {"Ba": 0.036, "Zn": 0.043, "Ru": 0.03, "O": 0.06}, "rms_displacement_by_axis_at_298_K_Å": {"Ba": {"a": 0.085, "b": 0.085, "c": 0.075}, "Zn": {"a": 0.089, "b": 0.09, "c": 0.075}, "Ru": {"a": 0.06, "b": 0.06, "c": 0.062}, "O": {"a": 0.093, "b": 0.093, "c": 0.088}}}, "structure": {"cell": {"a": 17.32, "b": 5.772, "c": 7.17, "beta": 113.69}, "sites": [["Ba", "4i", 0.1146, 0, 0.7084], ["Ba", "4i", 0.2102, 0, 0.2874], ["Ba", "4i", 0.4523, 0, 0.7168], ["Zn", "2a", 0, 0, 0], ["Ru", "4i", 0.3319, 0, 0.0011], ["O", "4e", 0.25, 0.25, 0], ["O", "4i", 0.0513, 0, 0.3056], ["O", "4i", 0.2804, 0, 0.6978], ["O", "4i", 0.3807, 0, 0.304], ["O", "8j", 0.0904, 0.2678, 0.9992]], "relaxed_in": "r²SCAN", "starting_structure": "a guess, made by putting other elements into another crystal's structure, and relaxing or resizing it with learned potentials"}, "ground_state": {"method": "r²SCAN", "program": "dft", "energy_above_hull_meV_per_atom": 0, "magnetic_order": "antiferromagnetic"}, "notes_on_the_results": {"notes": ["The optical frequencies at Γ are without the shift of the longitudinal modes, which takes none above the highest.", "The zone's boundary is listed only where a wave doubles the cell. The softest mode there has 67% of its kinetic energy on Ba, 19% on Ru and 14% on O, and moves the atoms mostly along c.", "The forces are those of its calculated antiferromagnetic order at 0 K.", "The remaining notes are on the crystal's structure and ground state.", "Without a U, the gap in r²SCAN of a compound with moments on an open d shell can be several times too narrow.", "The ground state leaves out spin–orbit coupling, which is strong on Ru, and can change or remove the moments, and with them the order and any gap."]}, "run_times": {"this_property": ["r²SCAN single point, 173 runs (spin-polarised): from 17 s (21 atoms, 72 k-points) to 84 s (42 atoms, 36 k-points) on 16 vCPUs, summing to 2.4 h.", "PBEsol+U single point (21 atoms, 32 k-points, spin-polarised): 30 s on 4 vCPUs (AMD EPYC).", "PBEsol+U single point (21 atoms, 128 k-points, spin-polarised): 17 s on 16 vCPUs (AMD EPYC).", "PBEsol+U relaxation (21 atoms, 32 k-points, spin-polarised, 7 steps): 23 s on 16 vCPUs (AMD EPYC).", "PBEsol+U single point with band energies, 2 runs (21 atoms, 128 k-points, spin-polarised): 25 s (bands at 32 k-points) and 43 s (bands at 66 k-points) on 16 vCPUs (AMD EPYC).", "PBEsol+U DFPT permittivity and Born charges with their ground state (21 atoms, 72 k-points, further k-points of its own for the field's response, spin-polarised): 2.2 min on 16 vCPUs (AMD EPYC).", "phonopy, phonon spectrum and thermal properties from given force constants (21 atoms): 9 s on 4 vCPUs (AMD EPYC).", "phonopy, phonon density of states from given force constants (21 atoms): 5 s on 4 vCPUs (AMD EPYC).", "phonopy, phonon dispersion from given force constants (21 atoms): 2 s on 4 vCPUs (AMD EPYC).", "Together these used 39 vCPU-hours."]}}